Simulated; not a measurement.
{"series": "Thermal ALD on CoSi₂(110) from Co(acac)3", "what_changes": "the co-reactant", "about": "These values are gathered from the members' own records, and the series may have further members that aren't given here. A pair of members is compared in the methods that have both. The methods disagree on it if two put it in opposite orders, each by more than any stated margin, and it's otherwise too close to tell if one is within that margin. Signs are counted likewise. A percentage is null where the mean size is within the margin. Agreement between methods doesn't show that they're right.", "quantities": [{"quantity": "the lowest temperature at which the film grows, limited or not, in K", "methods_and_checks": ["Our own mean-field simulations of thermal ALD on one face of the film, every 25 °C from 50 to 650 °C, with rate constants from plane-wave DFT: rev-vdW-DF2's structures and vibrations, and each functional's single points. Doses are 10 Pa of the precursor for 2 s and 100 Pa of each co-reactant for 10 s. optB88-vdW is close kin to rev-vdW-DF2, and RPBE has no dispersion, which can give a molecule a false barrier to landing. The model has only the film's own surface and buries free carbon only where a quantity says so, so it can miss the decomposition that ends a real window. It assumes that by-products never return, so that an uphill cycle can run, that a dose of Si or B limits itself, and that just one layer of a compound film can react in a cycle, and mixes freely. It also assumes that H and a co-reactant's own species don't crowd the precursor's, though in DFT's layers they do. Many windows rest on that, so a note gives rev-vdW-DF2's value with shared crowding where it differs. Each cycle has its own list of steps, whose choice can change a carbon-bearing precursor's growth hundreds of times, and decide whether there is any. A full layer can jam, since a step's products need their whole size in it, which can give a false lack of growth. Growth can be very sensitive to those sizes: making one residue 7% smaller cut one cycle's a hundredfold, and giving fragments that differ only in H their own sizes, in place of one, moved some onsets by over 200 K, in several functionals alike. Growth counts as the film's where it's near its composition, the precursor doesn't go on depositing with its residues, and no one foreign solid stays favoured, with over one atom a nm² of its foreign elements on the face, through all the doses (in unlimited growth, the precursor's) of the last cycle, or of most of the last ones where they swing. One usually is after some dose, so a real film may be impure. Growth doesn't count as self-limited where a longer dose of the precursor, or of a co-reactant with Al or Zn, was found to raise the deposit steeply, to several layers. All four functionals put every checked deposition from a halide, a carbonyl or RuO4 too far uphill, by about half of its enthalpy's mean size, so a lack of growth, or etching, may be false even where they agree. This model missed our pass mark against published processes (70% of each outcome right, and temperatures within 50 K, better than guessing their median and 75% in order). So did an earlier version, whose cases guided its changes. It ran at its own doses, on flat faces, and is fitted to no case, but wasn't built blind to any. Growth counted, self-limited or not, at any temperature that the paper tried, unless one foreign solid stayed favoured. The figures are rev-vdW-DF2's. Its new cases are too few for a pass. Of 6 processes that grew the metal, it grew it in 3, but all of those are just old cases with one more dose. In 6 that grew an oxide or a nitride, it grew no metal, but nothing else either. For 7 precursors, its temperatures of decomposition were a mean 219 K from the published ones (42% of the absolute temperature; +162 K with its sign), or 120 K (23%; +40 K) if their carbon can become graphite, against 85 K for guessing their median. Many of the published ones are only upper bounds, and one is disputed. On the old cases, which are no test of the changes, it grew the metal in 19 of the 24 that did (RPBE in 4, and rev-vdW-DF2 in 2 if every adsorbate crowds every other), and wrongly in 3 of the 11 that didn't. It was off by 78 K (16%; +58 K) in 18 lowest reported temperatures of growth, against 47 K for guessing, and by 267 K (50%; +255 K) in 8 of decomposition, or 126 K (24%; +37 K) with graphite, against 86 K. Temperatures outside 50 to 650 °C count as those ends, and without graphite 9 of the 15 precursors didn't decompose below 650 °C. Most of the processes that grew the metal burn the ligands of Ru, Rh or Ir, and none confirms the model's growth from a chloride, or of a silicide or an aluminide. The model also missed our pass mark on published processes for Co, Cu, Ni, Pt, W and four nitrides, with no silicide or aluminide among them. They were listed beforehand, but the model was then changed after runs on closely related cycles, and a few weren't calculated. In rev-vdW-DF2 it grew the metal in 13 of 15 that did (7 if every adsorbate crowds every other, and 4 in RPBE), though two of those were only a Cu precursor's own decomposition. The count stayed at 13 until more of nitrogen's steps were added, which made it 14, but that came after these results had been seen, so the gain is no test. It grew the metal in just 2 of 12 more that had been set aside as poorer tests. It grew a conducting nitride in 2 of 10 that did, and only from 450 °C. Of 28 that gave an oxide, another nitride or nothing, it wrongly grew the conductor in 11 (4 with that crowding), and nothing in 14. With O₂ or O₃ as the only co-reactant, all 12 processes of Co, Cu, Ni and W really gave oxides, but it gave the metal in 7. It was off by a mean 122 K (23% of the absolute temperature; +89 K with its sign) in 11 lowest reported temperatures of growth, most of all on the nitrides, against 79 K for guessing their median. In 11 temperatures of decomposition, many only bounds and none on Cu or Ni, it was off by 264 K (51%; +264 K), or 135 K (26%; +84 K) with graphite, against 66 K. Those figures count as 650 °C the 2 that didn't grow below that, and the 7 that didn't decompose (1 with graphite)."], "members": [{"member": "Si2Cl6 and then H2", "note": "None up to 923 K in rev-vdW-DF2, r²SCAN+rVV10, optB88-vdW and RPBE. The precursor's carbon has no sink in the model's main runs, so any that stays shuts the face, and limits the growth by assumption. A lack of deposition by the precursor alone, or a window's upper end, is therefore no sign that it's stable. In the other limit, if its carbon can also become graphite with no barrier, which may be too easy, the precursor alone still stops up to 650 °C in rev-vdW-DF2. Other residues, or fragments that don't reach bare C, can still shut the face, so that is no sign of stability either. Near or below the simulated amounts of O*, DFT's layers rebuild the face or react, so their saturation is unsure, and a real face may go on reacting."}, {"member": "Si2H6", "note": "None up to 923 K in rev-vdW-DF2, r²SCAN+rVV10, optB88-vdW and RPBE. The precursor's carbon has no sink in the model's main runs, so any that stays shuts the face, and limits the growth by assumption. A lack of deposition by the precursor alone, or a window's upper end, is therefore no sign that it's stable. In the other limit, if its carbon can also become graphite with no barrier, which may be too easy, the precursor alone still stops up to 650 °C in rev-vdW-DF2. Other residues, or fragments that don't reach bare C, can still shut the face, so that is no sign of stability either."}, {"member": "Si3H8", "note": "None up to 923 K in rev-vdW-DF2, r²SCAN+rVV10, optB88-vdW and RPBE. The precursor's carbon has no sink in the model's main runs, so any that stays shuts the face, and limits the growth by assumption. A lack of deposition by the precursor alone, or a window's upper end, is therefore no sign that it's stable. In the other limit, if its carbon can also become graphite with no barrier, which may be too easy, the precursor alone still stops up to 650 °C in rev-vdW-DF2. Other residues, or fragments that don't reach bare C, can still shut the face, so that is no sign of stability either."}, {"member": "SiCl4 and then H2", "note": "None up to 923 K in rev-vdW-DF2, r²SCAN+rVV10, optB88-vdW and RPBE. The precursor's carbon has no sink in the model's main runs, so any that stays shuts the face, and limits the growth by assumption. A lack of deposition by the precursor alone, or a window's upper end, is therefore no sign that it's stable. In the other limit, if its carbon can also become graphite with no barrier, which may be too easy, the precursor alone still stops up to 650 °C in rev-vdW-DF2. Other residues, or fragments that don't reach bare C, can still shut the face, so that is no sign of stability either. Near or below the simulated amounts of O*, DFT's layers rebuild the face or react, so their saturation is unsure, and a real face may go on reacting."}, {"member": "SiH2Cl2", "note": "None up to 923 K in r²SCAN+rVV10, optB88-vdW and RPBE. With shared crowding, none. The cycles already deposit from 873 K in rev-vdW-DF2 (solid SiO2) and 898 K in optB88-vdW (solid SiO2), and only the favouring of that solid keeps this from counting. How much of it would form wasn't calculated. The precursor's carbon has no sink in the model's main runs, so any that stays shuts the face, and limits the growth by assumption. A lack of deposition by the precursor alone, or a window's upper end, is therefore no sign that it's stable. In the other limit, if its carbon can also become graphite with no barrier, which may be too easy, the precursor alone still stops up to 650 °C in rev-vdW-DF2. Other residues, or fragments that don't reach bare C, can still shut the face, so that is no sign of stability either. Near or below the simulated amounts of O* and SiCl*, DFT's layers rebuild the face or react, so their saturation is unsure, and a real face may go on reacting.", "rev-vdW-DF2": 923.0}, {"member": "SiH2I2", "note": "None up to 923 K in rev-vdW-DF2, r²SCAN+rVV10, optB88-vdW and RPBE. The precursor's carbon has no sink in the model's main runs, so any that stays shuts the face, and limits the growth by assumption. A lack of deposition by the precursor alone, or a window's upper end, is therefore no sign that it's stable. In the other limit, if its carbon can also become graphite with no barrier, which may be too easy, the precursor alone still stops up to 650 °C in rev-vdW-DF2. Other residues, or fragments that don't reach bare C, can still shut the face, so that is no sign of stability either."}, {"member": "SiH3CH3", "note": "None up to 923 K in rev-vdW-DF2, r²SCAN+rVV10, optB88-vdW and RPBE. The precursor's carbon has no sink in the model's main runs, so any that stays shuts the face, and limits the growth by assumption. A lack of deposition by the precursor alone, or a window's upper end, is therefore no sign that it's stable. In the other limit, if its carbon can also become graphite with no barrier, which may be too easy, the precursor alone still stops up to 650 °C in rev-vdW-DF2. Other residues, or fragments that don't reach bare C, can still shut the face, so that is no sign of stability either."}, {"member": "SiH3Cl", "note": "None up to 923 K in rev-vdW-DF2, r²SCAN+rVV10, optB88-vdW and RPBE. The precursor's carbon has no sink in the model's main runs, so any that stays shuts the face, and limits the growth by assumption. A lack of deposition by the precursor alone, or a window's upper end, is therefore no sign that it's stable. In the other limit, if its carbon can also become graphite with no barrier, which may be too easy, the precursor alone still stops up to 650 °C in rev-vdW-DF2. Other residues, or fragments that don't reach bare C, can still shut the face, so that is no sign of stability either. Near or below the simulated amounts of SiCl*, DFT's layers rebuild the face or react, so their saturation is unsure, and a real face may go on reacting."}, {"member": "SiH3N(CH3)2", "note": "None up to 923 K in rev-vdW-DF2, r²SCAN+rVV10, optB88-vdW and RPBE. The precursor's carbon has no sink in the model's main runs, so any that stays shuts the face, and limits the growth by assumption. A lack of deposition by the precursor alone, or a window's upper end, is therefore no sign that it's stable. In the other limit, if its carbon can also become graphite with no barrier, which may be too easy, the precursor alone still stops up to 650 °C in rev-vdW-DF2. Other residues, or fragments that don't reach bare C, can still shut the face, so that is no sign of stability either."}, {"member": "SiH4", "note": "None up to 923 K in rev-vdW-DF2, r²SCAN+rVV10, optB88-vdW and RPBE. The precursor's carbon has no sink in the model's main runs, so any that stays shuts the face, and limits the growth by assumption. A lack of deposition by the precursor alone, or a window's upper end, is therefore no sign that it's stable. In the other limit, if its carbon can also become graphite with no barrier, which may be too easy, the precursor alone still stops up to 650 °C in rev-vdW-DF2. Other residues, or fragments that don't reach bare C, can still shut the face, so that is no sign of stability either."}, {"member": "SiH4 and then H2", "note": "None up to 923 K in r²SCAN+rVV10 and RPBE. With shared crowding, none. The cycles already deposit from 873 K in rev-vdW-DF2 (solid SiO2) and 873 K in optB88-vdW (solid SiO2), and only the favouring of that solid keeps this from counting. How much of it would form wasn't calculated. The precursor's carbon has no sink in the model's main runs, so any that stays shuts the face, and limits the growth by assumption. A lack of deposition by the precursor alone, or a window's upper end, is therefore no sign that it's stable. In the other limit, if its carbon can also become graphite with no barrier, which may be too easy, the precursor alone still stops up to 650 °C in rev-vdW-DF2. Other residues, or fragments that don't reach bare C, can still shut the face, so that is no sign of stability either. Near or below the simulated amounts of O*, DFT's layers rebuild the face or react, so their saturation is unsure, and a real face may go on reacting.", "rev-vdW-DF2": 898.0, "optB88-vdW": 923.0}, {"member": "SiHCl3 and then H2", "note": "None up to 923 K in rev-vdW-DF2, r²SCAN+rVV10, optB88-vdW and RPBE. The precursor's carbon has no sink in the model's main runs, so any that stays shuts the face, and limits the growth by assumption. A lack of deposition by the precursor alone, or a window's upper end, is therefore no sign that it's stable. In the other limit, if its carbon can also become graphite with no barrier, which may be too easy, the precursor alone still stops up to 650 °C in rev-vdW-DF2. Other residues, or fragments that don't reach bare C, can still shut the face, so that is no sign of stability either. Up to 400 °C the film is etched as CoCl2 in only some functionals (375 to 400 °C in r²SCAN+rVV10; 375 to 400 °C in optB88-vdW; 400 °C in RPBE), so that may be their error. Near or below the simulated amounts of O*, DFT's layers rebuild the face or react, so their saturation is unsure, and a real face may go on reacting."}]}, {"quantity": "the width of the film's window of self-limited growth up to 400 °C, in K (25 for each temperature in it)", "methods_and_checks": ["Our own mean-field simulations of thermal ALD on one face of the film, every 25 °C from 50 to 650 °C, with rate constants from plane-wave DFT: rev-vdW-DF2's structures and vibrations, and each functional's single points. Doses are 10 Pa of the precursor for 2 s and 100 Pa of each co-reactant for 10 s. optB88-vdW is close kin to rev-vdW-DF2, and RPBE has no dispersion, which can give a molecule a false barrier to landing. The model has only the film's own surface and buries free carbon only where a quantity says so, so it can miss the decomposition that ends a real window. It assumes that by-products never return, so that an uphill cycle can run, that a dose of Si or B limits itself, and that just one layer of a compound film can react in a cycle, and mixes freely. It also assumes that H and a co-reactant's own species don't crowd the precursor's, though in DFT's layers they do. Many windows rest on that, so a note gives rev-vdW-DF2's value with shared crowding where it differs. Each cycle has its own list of steps, whose choice can change a carbon-bearing precursor's growth hundreds of times, and decide whether there is any. A full layer can jam, since a step's products need their whole size in it, which can give a false lack of growth. Growth can be very sensitive to those sizes: making one residue 7% smaller cut one cycle's a hundredfold, and giving fragments that differ only in H their own sizes, in place of one, moved some onsets by over 200 K, in several functionals alike. Growth counts as the film's where it's near its composition, the precursor doesn't go on depositing with its residues, and no one foreign solid stays favoured, with over one atom a nm² of its foreign elements on the face, through all the doses (in unlimited growth, the precursor's) of the last cycle, or of most of the last ones where they swing. One usually is after some dose, so a real film may be impure. Growth doesn't count as self-limited where a longer dose of the precursor, or of a co-reactant with Al or Zn, was found to raise the deposit steeply, to several layers. All four functionals put every checked deposition from a halide, a carbonyl or RuO4 too far uphill, by about half of its enthalpy's mean size, so a lack of growth, or etching, may be false even where they agree. This model missed our pass mark against published processes (70% of each outcome right, and temperatures within 50 K, better than guessing their median and 75% in order). So did an earlier version, whose cases guided its changes. It ran at its own doses, on flat faces, and is fitted to no case, but wasn't built blind to any. Growth counted, self-limited or not, at any temperature that the paper tried, unless one foreign solid stayed favoured. The figures are rev-vdW-DF2's. Its new cases are too few for a pass. Of 6 processes that grew the metal, it grew it in 3, but all of those are just old cases with one more dose. In 6 that grew an oxide or a nitride, it grew no metal, but nothing else either. For 7 precursors, its temperatures of decomposition were a mean 219 K from the published ones (42% of the absolute temperature; +162 K with its sign), or 120 K (23%; +40 K) if their carbon can become graphite, against 85 K for guessing their median. Many of the published ones are only upper bounds, and one is disputed. On the old cases, which are no test of the changes, it grew the metal in 19 of the 24 that did (RPBE in 4, and rev-vdW-DF2 in 2 if every adsorbate crowds every other), and wrongly in 3 of the 11 that didn't. It was off by 78 K (16%; +58 K) in 18 lowest reported temperatures of growth, against 47 K for guessing, and by 267 K (50%; +255 K) in 8 of decomposition, or 126 K (24%; +37 K) with graphite, against 86 K. Temperatures outside 50 to 650 °C count as those ends, and without graphite 9 of the 15 precursors didn't decompose below 650 °C. Most of the processes that grew the metal burn the ligands of Ru, Rh or Ir, and none confirms the model's growth from a chloride, or of a silicide or an aluminide. The model also missed our pass mark on published processes for Co, Cu, Ni, Pt, W and four nitrides, with no silicide or aluminide among them. They were listed beforehand, but the model was then changed after runs on closely related cycles, and a few weren't calculated. In rev-vdW-DF2 it grew the metal in 13 of 15 that did (7 if every adsorbate crowds every other, and 4 in RPBE), though two of those were only a Cu precursor's own decomposition. The count stayed at 13 until more of nitrogen's steps were added, which made it 14, but that came after these results had been seen, so the gain is no test. It grew the metal in just 2 of 12 more that had been set aside as poorer tests. It grew a conducting nitride in 2 of 10 that did, and only from 450 °C. Of 28 that gave an oxide, another nitride or nothing, it wrongly grew the conductor in 11 (4 with that crowding), and nothing in 14. With O₂ or O₃ as the only co-reactant, all 12 processes of Co, Cu, Ni and W really gave oxides, but it gave the metal in 7. It was off by a mean 122 K (23% of the absolute temperature; +89 K with its sign) in 11 lowest reported temperatures of growth, most of all on the nitrides, against 79 K for guessing their median. In 11 temperatures of decomposition, many only bounds and none on Cu or Ni, it was off by 264 K (51%; +264 K), or 135 K (26%; +84 K) with graphite, against 66 K. Those figures count as 650 °C the 2 that didn't grow below that, and the 7 that didn't decompose (1 with graphite)."], "members": [{"member": "Si2Cl6 and then H2", "note": "The precursor's carbon has no sink in the model's main runs, so any that stays shuts the face, and limits the growth by assumption. A lack of deposition by the precursor alone, or a window's upper end, is therefore no sign that it's stable. In the other limit, if its carbon can also become graphite with no barrier, which may be too easy, the precursor alone still stops up to 650 °C in rev-vdW-DF2. Other residues, or fragments that don't reach bare C, can still shut the face, so that is no sign of stability either. Near or below the simulated amounts of O*, DFT's layers rebuild the face or react, so their saturation is unsure, and a real face may go on reacting.", "rev-vdW-DF2": 0.0, "r²SCAN+rVV10": 0.0, "optB88-vdW": 0.0, "RPBE": 0.0}, {"member": "Si2H6", "note": "The precursor's carbon has no sink in the model's main runs, so any that stays shuts the face, and limits the growth by assumption. A lack of deposition by the precursor alone, or a window's upper end, is therefore no sign that it's stable. In the other limit, if its carbon can also become graphite with no barrier, which may be too easy, the precursor alone still stops up to 650 °C in rev-vdW-DF2. Other residues, or fragments that don't reach bare C, can still shut the face, so that is no sign of stability either.", "rev-vdW-DF2": 0.0, "r²SCAN+rVV10": 0.0, "optB88-vdW": 0.0, "RPBE": 0.0}, {"member": "Si3H8", "note": "The precursor's carbon has no sink in the model's main runs, so any that stays shuts the face, and limits the growth by assumption. A lack of deposition by the precursor alone, or a window's upper end, is therefore no sign that it's stable. In the other limit, if its carbon can also become graphite with no barrier, which may be too easy, the precursor alone still stops up to 650 °C in rev-vdW-DF2. Other residues, or fragments that don't reach bare C, can still shut the face, so that is no sign of stability either.", "rev-vdW-DF2": 0.0, "r²SCAN+rVV10": 0.0, "optB88-vdW": 0.0, "RPBE": 0.0}, {"member": "SiCl4 and then H2", "note": "The precursor's carbon has no sink in the model's main runs, so any that stays shuts the face, and limits the growth by assumption. A lack of deposition by the precursor alone, or a window's upper end, is therefore no sign that it's stable. In the other limit, if its carbon can also become graphite with no barrier, which may be too easy, the precursor alone still stops up to 650 °C in rev-vdW-DF2. Other residues, or fragments that don't reach bare C, can still shut the face, so that is no sign of stability either. Near or below the simulated amounts of O*, DFT's layers rebuild the face or react, so their saturation is unsure, and a real face may go on reacting.", "rev-vdW-DF2": 0.0, "r²SCAN+rVV10": 0.0, "optB88-vdW": 0.0, "RPBE": 0.0}, {"member": "SiH2Cl2", "note": "The precursor's carbon has no sink in the model's main runs, so any that stays shuts the face, and limits the growth by assumption. A lack of deposition by the precursor alone, or a window's upper end, is therefore no sign that it's stable. In the other limit, if its carbon can also become graphite with no barrier, which may be too easy, the precursor alone still stops up to 650 °C in rev-vdW-DF2. Other residues, or fragments that don't reach bare C, can still shut the face, so that is no sign of stability either. Near or below the simulated amounts of O* and SiCl*, DFT's layers rebuild the face or react, so their saturation is unsure, and a real face may go on reacting.", "rev-vdW-DF2": 0.0, "r²SCAN+rVV10": 0.0, "optB88-vdW": 0.0, "RPBE": 0.0}, {"member": "SiH2I2", "note": "The precursor's carbon has no sink in the model's main runs, so any that stays shuts the face, and limits the growth by assumption. A lack of deposition by the precursor alone, or a window's upper end, is therefore no sign that it's stable. In the other limit, if its carbon can also become graphite with no barrier, which may be too easy, the precursor alone still stops up to 650 °C in rev-vdW-DF2. Other residues, or fragments that don't reach bare C, can still shut the face, so that is no sign of stability either.", "rev-vdW-DF2": 0.0, "r²SCAN+rVV10": 0.0, "optB88-vdW": 0.0, "RPBE": 0.0}, {"member": "SiH3CH3", "note": "The precursor's carbon has no sink in the model's main runs, so any that stays shuts the face, and limits the growth by assumption. A lack of deposition by the precursor alone, or a window's upper end, is therefore no sign that it's stable. In the other limit, if its carbon can also become graphite with no barrier, which may be too easy, the precursor alone still stops up to 650 °C in rev-vdW-DF2. Other residues, or fragments that don't reach bare C, can still shut the face, so that is no sign of stability either.", "rev-vdW-DF2": 0.0, "r²SCAN+rVV10": 0.0, "optB88-vdW": 0.0, "RPBE": 0.0}, {"member": "SiH3Cl", "note": "The precursor's carbon has no sink in the model's main runs, so any that stays shuts the face, and limits the growth by assumption. A lack of deposition by the precursor alone, or a window's upper end, is therefore no sign that it's stable. In the other limit, if its carbon can also become graphite with no barrier, which may be too easy, the precursor alone still stops up to 650 °C in rev-vdW-DF2. Other residues, or fragments that don't reach bare C, can still shut the face, so that is no sign of stability either. Near or below the simulated amounts of SiCl*, DFT's layers rebuild the face or react, so their saturation is unsure, and a real face may go on reacting.", "rev-vdW-DF2": 0.0, "r²SCAN+rVV10": 0.0, "optB88-vdW": 0.0, "RPBE": 0.0}, {"member": "SiH3N(CH3)2", "note": "The precursor's carbon has no sink in the model's main runs, so any that stays shuts the face, and limits the growth by assumption. A lack of deposition by the precursor alone, or a window's upper end, is therefore no sign that it's stable. In the other limit, if its carbon can also become graphite with no barrier, which may be too easy, the precursor alone still stops up to 650 °C in rev-vdW-DF2. Other residues, or fragments that don't reach bare C, can still shut the face, so that is no sign of stability either.", "rev-vdW-DF2": 0.0, "r²SCAN+rVV10": 0.0, "optB88-vdW": 0.0, "RPBE": 0.0}, {"member": "SiH4", "note": "The precursor's carbon has no sink in the model's main runs, so any that stays shuts the face, and limits the growth by assumption. A lack of deposition by the precursor alone, or a window's upper end, is therefore no sign that it's stable. In the other limit, if its carbon can also become graphite with no barrier, which may be too easy, the precursor alone still stops up to 650 °C in rev-vdW-DF2. Other residues, or fragments that don't reach bare C, can still shut the face, so that is no sign of stability either.", "rev-vdW-DF2": 0.0, "r²SCAN+rVV10": 0.0, "optB88-vdW": 0.0, "RPBE": 0.0}, {"member": "SiH4 and then H2", "note": "The precursor's carbon has no sink in the model's main runs, so any that stays shuts the face, and limits the growth by assumption. A lack of deposition by the precursor alone, or a window's upper end, is therefore no sign that it's stable. In the other limit, if its carbon can also become graphite with no barrier, which may be too easy, the precursor alone still stops up to 650 °C in rev-vdW-DF2. Other residues, or fragments that don't reach bare C, can still shut the face, so that is no sign of stability either. Near or below the simulated amounts of O*, DFT's layers rebuild the face or react, so their saturation is unsure, and a real face may go on reacting.", "rev-vdW-DF2": 0.0, "r²SCAN+rVV10": 0.0, "optB88-vdW": 0.0, "RPBE": 0.0}, {"member": "SiHCl3 and then H2", "note": "The precursor's carbon has no sink in the model's main runs, so any that stays shuts the face, and limits the growth by assumption. A lack of deposition by the precursor alone, or a window's upper end, is therefore no sign that it's stable. In the other limit, if its carbon can also become graphite with no barrier, which may be too easy, the precursor alone still stops up to 650 °C in rev-vdW-DF2. Other residues, or fragments that don't reach bare C, can still shut the face, so that is no sign of stability either. Up to 400 °C the film is etched as CoCl2 in only some functionals (375 to 400 °C in r²SCAN+rVV10; 375 to 400 °C in optB88-vdW; 400 °C in RPBE), so that may be their error. Near or below the simulated amounts of O*, DFT's layers rebuild the face or react, so their saturation is unsure, and a real face may go on reacting.", "rev-vdW-DF2": 0.0, "r²SCAN+rVV10": 0.0, "optB88-vdW": 0.0, "RPBE": 0.0}], "agreement": {"margin": 25.0, "all methods but RPBE": {"on_each_member's_sign": {"agree": 0, "disagree": 0, "too_close_to_tell": 12}, "on_each_pair's_order": {"agree": 0, "disagree": 0, "too_close_to_tell": 66}}, "all methods": {"on_each_member's_sign": {"agree": 0, "disagree": 0, "too_close_to_tell": 12}, "on_each_pair's_order": {"agree": 0, "disagree": 0, "too_close_to_tell": 66}}, "r²SCAN+rVV10 against rev-vdW-DF2": {"on_each_member's_sign": {"agree": 0, "disagree": 0, "too_close_to_tell": 12}, "on_each_pair's_order": {"agree": 0, "disagree": 0, "too_close_to_tell": 66}, "mean_difference": 0.0, "mean_absolute_difference_as_percent_of_the_mean_size": null, "mean_absolute_difference_in_changes_between_members_as_percent_of_their_mean_size": null}, "optB88-vdW against rev-vdW-DF2": {"on_each_member's_sign": {"agree": 0, "disagree": 0, "too_close_to_tell": 12}, "on_each_pair's_order": {"agree": 0, "disagree": 0, "too_close_to_tell": 66}, "mean_difference": 0.0, "mean_absolute_difference_as_percent_of_the_mean_size": null, "mean_absolute_difference_in_changes_between_members_as_percent_of_their_mean_size": null}, "RPBE against rev-vdW-DF2": {"on_each_member's_sign": {"agree": 0, "disagree": 0, "too_close_to_tell": 12}, "on_each_pair's_order": {"agree": 0, "disagree": 0, "too_close_to_tell": 66}, "mean_difference": 0.0, "mean_absolute_difference_as_percent_of_the_mean_size": null, "mean_absolute_difference_in_changes_between_members_as_percent_of_their_mean_size": null}}}]}